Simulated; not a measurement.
{"material": "Fm-3m LaS(100) on P-3m1 BaMg₂P₂(10-11)", "family": "metals on semiconductors and insulators", "design": {"substrate": "BaMg2P2", "film": "LaS", "fit": 1}, "method": "One abrupt interface between two stoichiometric slabs in vacuum, at 0 K, with the film strained to the substrate. Indices are on the axes of each space group's standard setting. Each crystal was relaxed beforehand in r²SCAN+rVV10 in VASP. The learned potential PET-MAD ranked its faces and endings, and with D3 chose the arrangement, and but for magnetic metals and some other magnets set the film's thinning and inner displacements and each slab's far face, which DFT holds as they are. r²SCAN+rVV10 in our DFT code (PAW, 480 eV, dipole correction) relaxed up to 6 Å on each side of the interface, and the same atoms of each slab alone, for up to three pairs of endings. The values are those of the pair with the highest work of separation less the cost of its two cuts, which is the potential's less what the bare slabs gain in DFT. Band edges are those of the unstrained bulk crystals in HSE06, plus any spin–orbit shift from r²SCAN in VASP, lined up by the atoms' potentials in each slab's middle, and followed to the interface along any field there.", "check_against_measurements": {"summary": "The barriers were compared with published measurements on 249 pairs, whatever face was measured and with a pair's two barriers related by its measured gap, and were 0.45 eV off for electrons and 0.53 for holes (root mean square), with the largest misses on wide gaps. Their differences between two substrates under one metal beat predicting none, though for electrons only narrowly without the gaps of over 5 eV, but those between two metals on one substrate didn't: they were 0.44 eV off against 0.38, though 70% of those measured at 0.2 eV or more had the right sign. The works were compared with those of 62 pairs, mostly from liquid drops on ceramics or glass and then raised by 28% (the median by which the solid metals' calculated surface energies exceed their liquids' measured surface tensions), and were 0.76 J/m² too high on average, most of all on nitrides, SiC and diamond, and their differences were worse than predicting none (1.04 against 0.54 J/m²). The dipole is unchecked. Where two metals' barriers were calculated to differ by 0.65 eV or more, the measured difference was typically a third of that, so a ranking of metals is the calculation's, and may not hold in real contacts. The 25 electron barriers that were calculated at 0.6 eV or less, with 1.5 eV or more for holes, were 0.5 eV too low on average. About a fifth of the library was added after this comparison: most of its magnets, ordered alloys and semimetals, every crystal of over 24 atoms, and those with Pr, Nd or a noble gas. Eleven electron barriers with those metals, seven of them Cr's, were then 0.77 eV off, or 0.43 without Cr on BN, which was 2.2 eV too low. Three more were stopped unfinished.", "properties": {"electron barrier": {"bar": "missed, with an error in a change of substrate of 0.63 eV, against a bar of 0.40 and 1.31 for predicting no change", "least_change_taken_as_resolved": "0.65 eV"}, "hole barrier": {"bar": "missed, with an error in a change of substrate of 0.80 eV, against a bar of 0.40 and 1.71 for predicting no change", "least_change_taken_as_resolved": "0.8 eV"}}, "failed": {"a barrier's change between two metals on one substrate": "an error of 0.44 eV, against a bar of 0.40 and 0.38 for predicting no change", "work of separation": "an error in a change of 1.04 J/m², against a bar of 0.45 and 0.54 for predicting no change"}}, "warnings": ["Nothing tests how far the two crystals would react in time, or whether this interface could be grown. Other faces, endings or oxygen contents can give very different values."], "caution": "Some of these results are doubtful; see the notes after them.", "substrate": {"formula": "BaMg2P2", "space_group": "P-3m1", "lattice_lengths_A": [4.35, 4.35, 7.578], "face": "(10-11)", "cells_in_the_ending": 1, "outer_planes_before_relaxing": "Mg, BaP at 0.9 Å, P at 1.2 Å, Mg at 2.0 Å", "on_the_relaxed_bare_face": "each element's outermost atom lies at a depth of 0.0 Å for Mg, 0.4 Å for P and 0.5 Å for Ba", "hse06_gap_eV": 1.76, "r2scan_rvv10_gap_without_spin_orbit_coupling_eV": 1.44, "spin_orbit_coupling_included": true, "bare_ionisation_energy_eV": 4.01, "bare_electron_affinity_eV": 2.25}, "film": {"formula": "LaS", "space_group": "Fm-3m", "lattice_lengths_A": [5.866, 5.866, 5.866], "face": "(100)", "cells_in_the_ending": 1, "outer_planes_before_relaxing": "LaS, LaS at 2.9 Å", "on_the_relaxed_bare_face": "each element's outermost atom lies at a depth of 0.0 Å for S and 0.2 Å for La", "note": "The lattice lengths are the unstrained crystal's, and the bare levels the strained film's.", "bare_work_function_eV": 2.02}, "fit": "4 cells of LaS(100) on 2 of BaMg₂P₂(10-11), with [011] along [1-210], in 73.6 Å² and 102 atoms; the film is strained by +4.9% and +2.0% in the plane and −1.2% along its normal", "values": {"electron_barrier_eV": 0.16, "hole_barrier_eV": 1.6, "work_of_separation_J_per_m2": 1.07, "shortest_distance_across_A": 2.54, "interface_dipole_eV": -0.39}, "standard_errors": {}, "definitions": {"electron_barrier_eV": "The substrate's conduction edge less the Fermi level.", "hole_barrier_eV": "The Fermi level less the substrate's valence edge.", "work_of_separation_J_per_m2": "The energy to part the interface into two relaxed slabs, with the film still strained.", "shortest_distance_across_A": "The shortest distance between an atom of the substrate and one of the film.", "interface_dipole_eV": "How far joining raises the film's levels against the substrate's, from where a common vacuum level puts them."}, "search": ["the learned potential PET-MAD, with D3's dispersion, relaxed 32 placings, and has a work of separation of 1.12 J/m² for this one", "BaMg₂P₂ ends, before relaxing and in one cell of its face, in Mg, BaP at 0.9 Å, P at 1.2 Å, Mg at 2.0 Å", "LaS ends, before relaxing and in one cell of its face, in LaS, LaS at 2.9 Å"], "other_endings": [], "bonding": "shortest distance across 2.54 Å (S–Mg, the film's atom first); contacts within 1.17 times their covalent radii and 0.7 Å of both atoms' shortest: S–Mg 2.7 per nm² at 2.54 Å, La–P 5.4 per nm² at 3.14–3.25 Å, S–Ba 2.7 per nm² at 3.16 Å", "structure": {"cell_A": [[4.35, 0.0, 0.0], [0.0, 16.926, 0.0], [0.0, 0.0, 46.08]], "symbols": "Mg P Ba P Mg Mg P Ba P Mg Mg P Ba P Mg Mg P Ba P Mg Mg P Ba P Mg Mg P Ba P Mg Mg P Ba P Mg Mg P Ba P Mg Mg P Ba P Mg Mg P Ba P Mg Mg P Ba P Mg Mg P Ba P Mg Mg P Ba P Mg Mg P Ba P Mg La S La S La S La S La S La S La S La S La S La S La S La S La S La S La S La S", "substrate_atoms": 70, "positions_from_the_learned_potential_A": [[0.0, 3.19, 6.66], [2.18, 4.41, 7.05], [0.0, 6.9, 7.16], [0.0, 0.82, 7.5], [2.18, 1.99, 8.33], [2.17, 4.85, 9.64], [4.35, 6.1, 10.39], [4.35, 0.07, 10.65], [2.17, 2.53, 10.86], [0.0, 3.76, 11.6], [4.35, 6.54, 13.03], [2.17, 7.78, 13.81], [2.17, 1.76, 14.0], [4.35, 4.2, 14.19], [2.17, 5.43, 14.98], [2.17, 8.22, 16.4], [2.17, 0.99, 17.19], [4.35, 3.43, 17.38], [2.17, 5.87, 17.56], [0.0, 7.11, 18.35], [2.17, 1.43, 19.77], [0.0, 2.67, 20.56], [2.17, 5.11, 20.75], [4.35, 7.55, 20.94], [0.0, 0.33, 21.72], [4.35, 3.11, 23.15], [2.18, 4.34, 23.95], [4.33, 6.79, 24.08], [0.06, 0.75, 24.33], [2.25, 1.98, 25.06], [2.26, 4.8, 26.46], [4.3, 6.0, 27.41], [0.22, 16.91, 27.44], [2.44, 2.39, 27.65], [0.27, 3.63, 28.23], [2.18, 11.65, 6.66], [0.0, 12.87, 7.05], [2.18, 15.36, 7.16], [2.18, 9.28, 7.5], [0.0, 10.45, 8.33], [0.0, 13.31, 9.64], [2.17, 14.56, 10.39], [2.17, 8.53, 10.65], [4.35, 10.99, 10.86], [2.17, 12.22, 11.6], [2.17, 15.0, 13.03], [0.0, 16.24, 13.81], [4.35, 10.22, 14.0], [2.17, 12.66, 14.19], [0.0, 13.9, 14.98], [4.35, 16.68, 16.4], [0.0, 9.45, 17.19], [2.17, 11.9, 17.38], [4.35, 14.34, 17.56], [2.17, 15.58, 18.35], [4.35, 9.89, 19.77], [2.17, 11.13, 20.56], [4.35, 13.57, 20.75], [2.17, 16.01, 20.94], [2.17, 8.79, 21.72], [2.17, 11.57, 23.15], [0.0, 12.8, 23.95], [2.19, 15.25, 24.08], [2.12, 9.21, 24.33], [4.28, 10.44, 25.06], [4.27, 13.27, 26.46], [2.23, 14.46, 27.41], [1.96, 8.45, 27.44], [4.09, 10.85, 27.65], [1.91, 12.09, 28.24], [1.09, 12.48, 39.18], [3.26, 14.59, 39.42], [3.27, 14.59, 36.43], [1.09, 12.47, 36.42], [1.12, 12.49, 33.58], [3.23, 14.59, 33.46], [3.09, 14.66, 30.55], [1.27, 12.44, 30.69], [1.09, 8.24, 39.18], [3.26, 10.36, 39.42], [3.27, 10.36, 36.43], [1.09, 8.24, 36.42], [1.18, 8.24, 33.55], [3.33, 10.36, 33.53], [3.62, 10.32, 30.68], [1.34, 8.24, 30.58], [1.09, 4.01, 39.18], [3.26, 6.13, 39.42], [3.27, 6.13, 36.43], [1.09, 4.01, 36.42], [1.06, 4.02, 33.58], [3.3, 6.12, 33.46], [3.43, 6.18, 30.55], [0.91, 3.98, 30.69], [1.09, 16.71, 39.18], [3.26, 1.9, 39.42], [3.27, 1.9, 36.43], [1.09, 16.71, 36.42], [1.01, 16.7, 33.54], [3.2, 1.9, 33.53], [2.92, 1.86, 30.68], [0.84, 16.71, 30.58]], "relaxed_positions_A": [[0.0, 3.19, 6.66], [2.18, 4.41, 7.05], [0.0, 6.9, 7.16], [0.0, 0.82, 7.5], [2.18, 1.99, 8.33], [2.17, 4.85, 9.64], [4.35, 6.1, 10.39], [4.35, 0.07, 10.65], [2.17, 2.53, 10.86], [0.0, 3.76, 11.6], [4.35, 6.54, 13.03], [2.17, 7.78, 13.81], [2.17, 1.76, 14.0], [4.35, 4.2, 14.19], [2.17, 5.43, 14.98], [2.17, 8.22, 16.4], [2.17, 0.99, 17.19], [4.35, 3.43, 17.38], [2.17, 5.87, 17.56], [0.0, 7.11, 18.35], [2.17, 1.43, 19.77], [0.0, 2.67, 20.56], [2.17, 5.11, 20.75], [4.35, 7.55, 20.94], [0.0, 0.33, 21.72], [4.35, 3.11, 23.15], [2.17, 4.34, 23.94], [4.33, 6.79, 24.14], [0.05, 0.76, 24.31], [2.25, 1.98, 25.08], [2.25, 4.82, 26.48], [4.29, 6.02, 27.42], [0.23, 16.93, 27.51], [2.44, 2.42, 27.65], [0.27, 3.65, 28.26], [2.18, 11.65, 6.66], [0.0, 12.87, 7.05], [2.18, 15.36, 7.16], [2.18, 9.28, 7.5], [0.0, 10.45, 8.33], [0.0, 13.31, 9.64], [2.17, 14.56, 10.39], [2.17, 8.53, 10.65], [4.35, 10.99, 10.86], [2.17, 12.22, 11.6], [2.17, 15.0, 13.03], [0.0, 16.24, 13.81], [4.35, 10.22, 14.0], [2.17, 12.66, 14.19], [0.0, 13.9, 14.98], [4.35, 16.68, 16.4], [0.0, 9.45, 17.19], [2.17, 11.9, 17.38], [4.35, 14.34, 17.56], [2.17, 15.58, 18.35], [4.35, 9.89, 19.77], [2.17, 11.13, 20.56], [4.35, 13.57, 20.75], [2.17, 16.01, 20.94], [2.17, 8.79, 21.72], [2.17, 11.57, 23.15], [0.01, 12.81, 23.93], [2.19, 15.26, 24.14], [2.12, 9.22, 24.31], [4.28, 10.44, 25.08], [4.27, 13.28, 26.48], [2.24, 14.48, 27.42], [1.94, 8.47, 27.51], [4.09, 10.88, 27.65], [1.9, 12.12, 28.26], [1.09, 12.47, 39.21], [3.26, 14.59, 39.45], [3.27, 14.59, 36.46], [1.09, 12.47, 36.45], [1.13, 12.47, 33.59], [3.25, 14.58, 33.49], [3.1, 14.68, 30.55], [1.22, 12.47, 30.69], [1.09, 8.24, 39.21], [3.26, 10.36, 39.45], [3.27, 10.36, 36.46], [1.09, 8.24, 36.45], [1.15, 8.25, 33.53], [3.32, 10.36, 33.56], [3.56, 10.31, 30.69], [1.31, 8.25, 30.6], [1.09, 4.01, 39.21], [3.26, 6.13, 39.45], [3.27, 6.13, 36.46], [1.09, 4.01, 36.45], [1.05, 4.0, 33.59], [3.28, 6.12, 33.49], [3.43, 6.21, 30.55], [0.96, 4.01, 30.69], [1.09, 16.7, 39.21], [3.26, 1.89, 39.45], [3.27, 1.89, 36.46], [1.09, 16.7, 36.45], [1.03, 16.71, 33.53], [3.21, 1.89, 33.56], [2.97, 1.84, 30.69], [0.87, 16.71, 30.6]], "largest_force_eV_per_A": 0.016}, "notes_on_the_results": {"known_limit": "Against measurements of liquid metals on crystals with a gap, this method's works of separation did worse than predicting no change. They are those of ideal, clean faces, and can be many times the measured ones, above all on diamond, SiC and nitrides. "}, "run_times": ["structure search with the learned potential PET-MAD and D3 (102 atoms): 122 s on 16 vCPUs (AMD EPYC).", "r²SCAN+rVV10 potentials and edges of a bulk crystal in our DFT code (5 atoms): 4 s on 16 vCPUs (AMD EPYC).", "HSE06 band edges of a bulk crystal in our DFT code (5 atoms): 8 s on 16 vCPUs (AMD EPYC).", "r²SCAN+rVV10 relaxation of a slab in our DFT code, 3 runs (32 to 102 atoms): 40 to 286 s each on 16 vCPUs (AMD EPYC).", "r²SCAN+rVV10 single point of a slab in our DFT code, 3 runs (32 to 102 atoms): 20 to 208 s each on 16 vCPUs (AMD EPYC)."]}